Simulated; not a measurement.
{"reaction": "Ru(C2H5)Cp(CO)2 + SiH(NH2)3 → RuHCp(CO)2 + Si(NH2)3(CH2CH3)", "site": "SiH(NH2)3 stands for a hydride on nitride. The surface is silicon nitride.", "what": "Exchange. It breaks Ru–C and Si–H, and makes Ru–H and Si–C.", "abbreviations": {"Cp": "cyclopentadienyl, C5H5"}, "about": "In area-selective deposition, unwanted growth often starts at a few sites or flaws of the surface that should stay bare. This is one first reaction at such a site, of a precursor, a fragment of one, an inhibitor, a co-reactant or a by-product. The second reactant is a small molecule that stands for one site of a surface, and its other groups only cap the bonds that would go on into the solid. It's free in the gas, so it lacks the solid's stiffness, crowding and neighbouring sites, and a cap that bends round and binds can set a value or a trend. Each molecule is taken as a monomer, though some dimerise, as many of Al's do. The entropies and rates are those of two free molecules, so they don't give a chance of sticking to a surface. The reaction was listed by rule, so the same pair may react faster in another way, and its molecules may never have been made. A complex may be held by a cap, and needn't be the lowest. Formulas show which atoms were joined at the start, and no multiple bonds.", "method": {"program": "PySCF 2.15.1, in Gaussian basis sets with density fitting. Elements beyond Kr have scalar-relativistic core potentials, and lighter ones no relativity.", "search": "The learned potential OrbMol-v2 searched each molecule's shapes, conformers and spins. It sought the path from random guesses with the bonds half made, and by drawing the free molecules together, and followed each saddle down on both sides. Isomers of one complex are taken to interconvert freely.", "structures": "The lowest few forms of each molecule and the lowest path's saddles were relaxed in ωB97X-D3(BJ), in def2-TZVP with def2-SVP on C and H. So were that path's intermediates, and the reactants' complex and the deepest one where the potential binds them by over 34 kJ/mol, in one whole spin. That functional also gave the harmonic vibrations (by finite differences), the dipoles, the Mayer bond orders and the Hirshfeld charges, whose free atoms are spherical, spin-restricted Hartree–Fock ones.", "energies": "Single points on those structures in def2-TZVPD, with no counterpoise correction. ωB97M-V is the main method, and each molecule has the spin that is lowest in it. Open shells are unrestricted, and so is a singlet saddle, pair's complex or molecule with a partly filled d shell, where ωB97X-D3(BJ) finds that lower. Those states were tested for stability only in that functional, from which the others start. The d⁰ molecules of Cr, Ru and Os were tested too, unless a doubt says otherwise, but are taken as open shells only where all four functionals prefer that by 8 kJ/mol or more, since exact exchange favours it. Other singlet molecules are restricted and untested. r²SCAN has no exact exchange, and usually puts barriers too low. Spin–orbit coupling is left out, but for the levels of free O, OH and halogen atoms, which are from separate first-order PBE0 runs in our DFT code.", "thermal_terms": "Ideal gases at 1 bar, of rigid rotors with unscaled harmonic vibrations, each in one conformer. The entropy of modes under about 100 cm⁻¹ is damped by Grimme's formula. All the methods share these terms.", "rates": "Transition-state theory from the free reactants over each saddle, with Eckart's tunnelling. That is in series with their meeting, as hard spheres 5 Å across, and with the products' parting, by detailed balance with such a meeting (or for a single product, with its falling apart at kT/h). They're forward rates, in the limit of high pressure, with any complex in a steady state. An error of 10 kJ/mol changes one eightfold at 300 °C. The shared entropies' error can be tenfold too, and isn't in the spread."}, "known_errors": ["Against measurements on small molecules, ωB97M-V missed three of our five marks. Its reaction enthalpies are off by 7 kJ/mol on average (8%) in 27 cases with no transition metal, which passed, and by 20 (24%) in 14 with one, which missed. Its 16 rates of abstraction are off threefold on average, which passed. Its 12 other rates are off twentyfold, and their changes between like cases by 106%, which missed. The worst are its only two of transition metals: Ti(NMe2)4 with NH3 is ten million times too slow, for no known reason, and Fe(CO)4 with H2, which changes spin, 20,000 times too fast. Its 20 activation energies are off by 7 kJ/mol (42%), which missed. In that order CCSD(T), which lacks that Ti case, is off by 6%, 16%, elevenfold, eightfold and 21%. Four more cases have no calculated rate. Nearly all the rates are of silanes and germanes, and none is of Mo, W, Ru, Rh or Ir, nor of an exchange between centres, a silylation, an addition to an oxo or a transfer of O.", "In 47 random cases with a rate, most of them small, a separate search from other random starts gave one over ten times higher in 1 (2%), by 300,000 times, and over ten times lower in 2.", "DFT refines only the potential's lowest saddle for a stage, unless that fails. ", "No site's model was checked against a measurement on a surface. So a small difference between two sites may be chance."], "molecules": {"Ru(C2H5)Cp(CO)2": {"spin": "singlet", "reacting_bonds": ["Ru–C 2.13 Å, order 0.91"], "charges_e": ["Ru +0.33"], "dipole_D": 2.94, "symmetry_number": 1}, "SiH(NH2)3": {"spin": "singlet", "reacting_bonds": ["Si–H 1.49 Å, order 0.95"], "charges_e": ["Si +0.42"], "dipole_D": 1.11, "symmetry_number": 1}, "RuHCp(CO)2": {"spin": "singlet", "reacting_bonds": ["Ru–H 1.58 Å, order 0.82"], "charges_e": ["Ru +0.26"], "dipole_D": 3.16, "symmetry_number": 1}, "Si(NH2)3(CH2CH3)": {"spin": "singlet", "reacting_bonds": ["Si–C 1.87 Å, order 1.07"], "charges_e": ["Si +0.44"], "dipole_D": 0.83, "symmetry_number": 1}}, "reaction_enthalpy_at_298_K_kJ_mol": {"ωB97M-V": -71.4, "PW6B95-D3(BJ)": -65.4, "PBE0-D3(BJ)": -70.5, "r²SCAN-D4": -67.1, "range": "6.0 kJ/mol, 9% of their mean size", "signs": "agree"}, "of_which_zero_point_kJ_mol": -1.8, "reaction_entropy_at_298_K_J_mol_K": 9.5, "ωB97M-V_reaction_free_energy_at_1_bar_kJ_mol": {"100 °C": -74.9, "200 °C": -75.9, "300 °C": -76.9, "400 °C": -77.9}, "paths": [{"whole_spin": "singlet", "tries": 224, "path": "The lowest that one search found. A lower one may exist.", "another_search": "Those tries were in two searches, and the other's path is 3.6 powers of ten slower at 300 °C in ωB97M-V.", "stages": [{"saddle_between": "the reactants' complex and the products' complex, by descents in DFT", "imaginary_mode_cm-1": "106i", "enthalpy_over_the_free_reactants_at_298_K_kJ_mol": {"ωB97M-V": 171.0, "PW6B95-D3(BJ)": 167.1, "PBE0-D3(BJ)": 162.0, "r²SCAN-D4": 157.8, "range": "13.2 kJ/mol, 8% of their mean size", "signs": "agree"}, "of_which_zero_point_kJ_mol": 1.2, "entropy_at_298_K_J_mol_K": -196.1, "parting": ["Ru–C 2.20 Å, order 0.60", "Si–H 2.04 Å, order 0.14"], "forming": ["Ru–H 1.56 Å, order 0.79", "Si–C 2.36 Å, order 0.36"], "other_bonds_between_the_two": ["Ru–Si 2.49 Å, order 0.53"], "charge_on_the_first_reactants_atoms_e": -0.04, "structure_Å": "Ru 0.00 0.00 0.00; C -1.18 1.84 -0.26; H -2.27 1.83 -0.13; H -0.80 2.06 0.75; C -0.74 2.98 -1.18; H -1.38 3.87 -1.05; H 0.29 3.29 -0.94; H -0.74 2.72 -2.24; C -0.67 0.19 2.51; H -0.66 1.26 2.68; C 0.01 -0.76 3.27; H 0.75 -0.53 4.05; C -0.41 -2.07 2.89; H -0.02 -3.00 3.28; C -1.33 -1.93 1.86; H -1.84 -2.75 1.35; C -1.52 -0.52 1.56; H -2.46 -0.13 1.18; C 1.34 0.76 -1.09; O 2.17 1.21 -1.72; C 1.20 -1.42 0.55; O 1.95 -2.25 0.76; N -2.65 -1.17 -1.33; H -2.31 -1.92 -0.75; H -3.47 -1.42 -1.86; Si -1.69 0.15 -1.83; H -0.21 -1.06 -1.12; N -0.67 0.18 -3.21; H 0.22 -0.29 -3.26; H -1.10 0.26 -4.12; N -2.96 1.15 -2.45; H -2.75 2.02 -2.92; H -3.81 1.24 -1.91"}]}], "rates": {"°C": [100, 200, 300, 400], "log10_rate_constant_cm3_per_molecule_and_s": {"ωB97M-V": [-40.6, -35.4, -32.0, -29.5], "PW6B95-D3(BJ)": [-40.1, -35.0, -31.6, -29.2], "PBE0-D3(BJ)": [-39.4, -34.4, -31.1, -28.8], "r²SCAN-D4": [-38.8, -33.9, -30.8, -28.5], "range": [1.8, 1.5, 1.2, 1.0]}, "ωB97M-V_log10_chance_per_collision": [-31.1, -25.9, -22.5, -20.1], "ωB97M-V_limited_at_300_°C_by": "a saddle", "ωB97M-V_tunnelling_factor_at_the_highest_saddle": [1.0, 1.0, 1.0, 1.0]}, "doubts": ["Some of these results are doubtful; see the notes after them."], "notes_on_the_results": {"doubts": ["On the potential the singlet saddle's descent towards the reactants stops in a strained form, about 146 kJ/mol over them. The way between the two wasn't sought, so the barrier may be higher."]}, "run_times": ["search over shapes, conformers and spins, with the learned potential OrbMol-v2, 4 runs (11 to 22 atoms): 30 to 219 s each on 4 vCPUs (AMD EPYC).", "ωB97X-D3(BJ) relaxations and vibrations, and single points in four functionals, in PySCF, 4 runs (11 to 22 atoms): 147 to 4,046 s each on 8 vCPUs (AMD EPYC).", "search for a reaction's path, with the learned potential OrbMol-v2, 2 runs (33 atoms): 1,714 to 2,543 s each on 16 vCPUs (AMD EPYC).", "ωB97X-D3(BJ) saddle search and vibrations, and single points in four functionals, in PySCF, 2 runs (33 atoms): 12,317 to 18,435 s each on 32 vCPUs (AMD EPYC, Intel Xeon)."]}